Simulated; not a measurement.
{"subject": "a clean grain boundary", "material": "WSi2 (C11b)", "boundary": "(334)[1-10] symmetric tilt boundary", "method": "Plane-wave PAW DFT in our DFT code, at 0 K, without vibrations or spin–orbit coupling. The cell is a periodic bicrystal of 102 atoms, with two equivalent boundaries about 12 Å apart. r²SCAN relaxed its atoms (to 0.01 eV/Å, from a shaken start in place of the program's test for saddles) and its third vector, with the other two held at r²SCAN's bulk lattice. The boundary's energy is the bicrystal's excess over the perfect crystal, on the same k-points in the plane. The work of separation is the energy to part one boundary into two faces in the same repeat, so it has no plastic work and no larger reconstruction. The faces are as the cut leaves them, and may keep part of the boundary. r²SCAN relaxed the faces on a coarser mesh, and their energy is on the bicrystal's. The values in PBEsol and RPBE are single points on r²SCAN's structures, scaled evenly to each method's own bulk volume. The bicrystal's mesh has 64 k-points, a Gaussian smearing of 0.15 eV is extrapolated to none, and the smooth cutoff's middle is 450 eV in r²SCAN, 450 eV in PBEsol and 450 eV in RPBE. The search for lower electronic states was on for these energies.", "search": "Potentials only proposed the structures. 1,730 trials, many with annealing, varied the grains' slide and the boundary's number of atoms, in repeats of up to 2 coincidence cells, at the crystal's own composition. Most ran on the learned potential NEP89, and the learned potential PET-MAD ranked the best. The first two searches, which were independent, ended on the same energy. r²SCAN relaxed 4 candidates, and this is the lowest that ended soundly, or the simplest within 0.003 J/m² plus 0.7% of it. The cut is the weakest that the potential found among 98 flat and wavy ones, with the two weakest compared in r²SCAN.", "lab_check": "Our energies of conducting compounds' boundaries have no lab check, as we found no usable measurement.", "our_tests": "These are of samples from all our crystals. Of 62 boundaries searched again, about three times as long and from other seeds, 4 fell by 3 to 5% in energy and no other by over 1%. In 30, grains 1.7 times as thick changed the energy by 1.3% on average (at most 6.5%), and the excess volume by 0.03 Å (10% of its mean). Relaxing 13 again, with no symmetry and the program's own tolerances and test for saddles, left 12 within 0.5%, while one grain of the other transformed. On six, VASP's r²SCAN was within 3% of our DFT code's in the work of separation, and in the energy within 4%, or 0.003 J/m² for a twin of 0.02.", "doubts": ["Its work of separation is an upper bound, as a larger repeat or a further search may find a weaker cut."], "geometry": {"relation": "The upper grain is the lower one turned by 180° about the boundary's normal.", "disorientation_deg": 42, "lower_grain's_directions": {"x": "[1-10]", "y": "[22-3]"}, "r²SCAN_lattice_constants_A": [3.212, 3.212, 7.804], "in_series": ["symmetric tilt about [1-10], at 138° (the tilt angle, which is 0° on (001))", "twins by 180° about the boundary's normal"]}, "boundary_energy_J_m2": {"r²SCAN": 2.135, "PBEsol": 2.135, "RPBE": 1.893}, "work_of_separation_J_m2": {"r²SCAN": 3.17, "PBEsol": 3.5, "RPBE": 2.7}, "agreement": "The methods agree on the sign of the boundary's energy, and span 11% of r²SCAN's value. The methods agree on the sign of the work of separation, and span 25% of r²SCAN's value.", "r²SCAN_form": {"about": "A bond joins unlike atoms within 3.27 Å, so any between like atoms go uncounted. An atom is disturbed if its nearest shells, of twelve or more atoms, lie, as a root mean square, over a tenth of the shortest bond from their places in either grain. A hole's radius is the distance from its middle to the nearest nucleus. Counts are for one boundary.", "excess_volume_A3_per_A2": 0.42, "repeat_in_coincidence_cells": 1, "repeat's_area_A2": 57.0, "the_boundary's_plane_is": "no mirror or glide plane", "disturbed_atoms_per_nm2": 40.3, "net_bonds_missing_per_nm2": 15.8, "bonds_cut_in_separation_per_nm2": 17.5, "shortest_distances_A": {"bicrystal": {"Si–Si": 2.37, "Si–W": 2.4, "W–W": 2.69}, "bulk": {"Si–Si": 2.58, "Si–W": 2.61, "W–W": 3.21}}, "roomiest_hole's_radius_A": {"bicrystal": 2.28, "bulk": 1.74}}, "r²SCAN_sites": {"about": "The 12 most disturbed of the boundary's unlike sites, and then the bulk's.", "columns": ["element", "height_over_the_boundary_A", "in_each_repeat", "bonds", "shortest_bond_A", "mean_bond_A", "voronoi_volume_A3", "bader_charge_e"], "rows": [["Si", 0.34, 1, 3, 2.56, 2.6, 17.4, -0.05], ["Si", -0.52, 1, 3, 2.45, 2.53, 15.8, 0.03], ["W", -0.67, 1, 7, 2.42, 2.51, 13.8, 0.04], ["Si", 0.35, 1, 4, 2.4, 2.48, 13.4, -0.16], ["W", 1.32, 1, 8, 2.45, 2.55, 14.6, 0.13], ["W", 0.48, 1, 9, 2.54, 2.68, 14.9, 0.27], ["Si", -0.75, 1, 4, 2.51, 2.57, 14.4, -0.21], ["Si", -0.81, 1, 5, 2.52, 2.71, 15.4, 0.02], ["Si", 1.71, 1, 4, 2.51, 2.6, 14.3, -0.01], ["Si", -1.72, 1, 5, 2.57, 2.65, 13.5, -0.07], ["Si", 1.15, 1, 5, 2.42, 2.59, 13.8, -0.01], ["W", -1.29, 1, 9, 2.4, 2.6, 14.1, 0.15], ["W", "bulk", null, 10, 2.61, 2.61, 13.4, 0.09], ["Si", "bulk", null, 5, 2.61, 2.61, 13.4, -0.05]]}, "r²SCAN_other_forms": [{"repeat_in_coincidence_cells": 1, "boundary_energy_J_m2": 2.208, "excess_volume_A3_per_A2": 0.26}, {"repeat_in_coincidence_cells": 1, "boundary_energy_J_m2": 2.218, "excess_volume_A3_per_A2": 0.36}], "r²SCAN_structure": {"about": "The relaxed bicrystal, in Cartesian Å. One boundary lies at z = 12.42, and the other at about 0.", "cell": [[4.542, 0.0, 0.0], [-2.271, 12.556, 0.0], [0.0, 0.0, 24.838]], "atoms": ["Si 1.88 9.94 0.34", "Si -0.57 4.24 0.35", "W 1.72 3.08 0.48", "Si 4.15 1.84 1.15", "W 1.72 7.44 1.32", "Si 1.68 0.46 1.44", "Si -0.58 6.38 1.71", "W 1.74 11.91 1.95", "Si 1.74 5.06 2.22", "Si -0.54 10.69 2.45", "W -0.56 3.83 2.74", "Si 1.72 9.45 2.85", "Si 1.73 2.61 3.11", "W -0.54 8.29 3.45", "Si 3.98 1.39 3.63", "Si 1.73 7.08 3.87", "W 1.72 0.18 4.06", "Si -0.54 5.87 4.33", "Si 1.72 11.51 4.53", "W 1.73 4.63 4.81", "Si -0.55 10.30 5.04", "Si -0.55 3.43 5.28", "W 1.72 9.10 5.53", "Si 1.72 2.19 5.72", "Si -0.55 7.89 5.96", "W 3.99 0.98 6.20", "Si 1.72 6.66 6.46", "Si -0.55 12.34 6.66", "W -0.55 5.46 6.91", "Si 1.72 11.11 7.18", "Si 1.73 4.25 7.38", "W -0.55 9.91 7.63", "Si 3.99 3.01 7.82", "Si 1.73 8.72 8.11", "W 1.72 1.82 8.30", "Si -0.55 7.48 8.59", "Si 3.99 0.57 8.80", "W 1.74 6.26 9.06", "Si -0.55 11.94 9.25", "Si -0.52 5.03 9.46", "W 1.72 10.71 9.74", "Si 1.74 3.81 9.96", "Si -0.59 9.54 10.30", "W 4.01 2.59 10.36", "Si 1.65 8.32 10.70", "Si 1.75 1.43 10.87", "W -0.56 6.99 11.13", "Si 4.00 0.23 11.61", "Si 1.71 5.90 11.67", "W -0.58 11.63 11.75", "Si 3.59 4.47 11.90", "Si 0.39 2.62 12.76", "Si 2.84 8.32 12.77", "W 0.55 9.47 12.90", "Si -1.88 10.72 13.57", "W 0.55 5.11 13.74", "Si 0.59 12.09 13.86", "Si 2.85 6.18 14.13", "W 0.53 0.64 14.37", "Si 0.53 7.50 14.63", "Si 2.81 1.87 14.86", "W 2.83 8.72 15.16", "Si 0.55 3.11 15.27", "Si 0.54 9.94 15.53", "W 2.81 4.27 15.87", "Si -1.71 11.17 16.05", "Si 0.54 5.48 16.29", "W 0.55 12.38 16.48", "Si 2.81 6.69 16.75", "Si 0.55 1.05 16.95", "W 0.55 7.93 17.23", "Si 2.82 2.26 17.46", "Si 2.82 9.12 17.70", "W 0.55 3.46 17.95", "Si 0.55 10.36 18.14", "Si 2.82 4.66 18.38", "W -1.72 11.57 18.62", "Si 0.55 5.90 18.88", "Si 2.82 0.22 19.08", "W 2.82 7.10 19.33", "Si 0.55 1.45 19.60", "Si 0.54 8.30 19.80", "W 2.82 2.65 20.05", "Si -1.72 9.55 20.24", "Si 0.54 3.84 20.53", "W 0.55 10.74 20.72", "Si 2.82 5.08 21.01", "Si -1.72 11.98 21.22", "W 0.53 6.30 21.48", "Si 2.83 0.62 21.67", "Si 2.79 7.52 21.88", "W 0.55 1.85 22.16", "Si 0.53 8.74 22.38", "Si 2.86 3.02 22.72", "W -1.74 9.96 22.78", "Si 0.62 4.23 23.12", "Si 0.52 11.13 23.29", "W 2.84 5.57 23.55", "Si -1.73 12.32 24.03", "Si 0.56 6.66 24.08", "W 2.85 0.92 24.16", "Si -1.32 8.08 24.32"]}, "notes_on_the_results": {"doubts": ["In r²SCAN the cleaved cell is spin-polarised."]}, "run_times": ["search for the boundary's low forms, on the learned potential NEP89 (in LAMMPS) and the learned potential PET-MAD, 2 runs: 1,098 to 1,110 s each on 16 vCPUs (AMD EPYC, Intel Xeon).", "r²SCAN relaxation of the bulk, in our DFT code (3 atoms): 136 s on 16 vCPUs (AMD EPYC).", "r²SCAN relaxation of one form of the boundary, with single points of it and of the perfect crystal, in our DFT code, 3 runs (102 atoms): 225 to 383 s each on 16 vCPUs (AMD EPYC).", "r²SCAN relaxation of one form of the boundary, with single points of it and of the perfect crystal, in our DFT code (210 atoms): 467 s on 32 vCPUs (Intel Xeon).", "r²SCAN single points of the bicrystal and the perfect crystal, in our DFT code, 3 runs (102 atoms): 391 to 611 s each on 32 vCPUs (AMD EPYC).", "search for the weakest cut, on the learned potential PET-MAD (102 atoms): 175 s on 16 vCPUs (Intel Xeon).", "r²SCAN relaxation and single point of the cleaved cell, in our DFT code, 2 runs (102 atoms): 900 to 1,064 s each on 32 vCPUs (AMD EPYC).", "PBEsol relaxation of the bulk, in our DFT code (3 atoms): 106 s on 16 vCPUs (AMD EPYC).", "PBEsol single points of the bicrystal and the perfect crystal, in our DFT code (102 atoms): 460 s on 16 vCPUs (AMD EPYC).", "PBEsol single point of the cleaved cell, in our DFT code (102 atoms): 240 s on 32 vCPUs (AMD EPYC).", "RPBE relaxation of the bulk, in our DFT code (3 atoms): 105 s on 16 vCPUs (AMD EPYC).", "RPBE single points of the bicrystal and the perfect crystal, in our DFT code (102 atoms): 398 s on 16 vCPUs (AMD EPYC).", "RPBE single point of the cleaved cell, in our DFT code (102 atoms): 303 s on 32 vCPUs (AMD EPYC)."]}